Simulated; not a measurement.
{"material": "Fm-3m KI(100) on P4/nmm SnO(001)", "family": "junctions of semiconductors and insulators", "design": {"substrate": "SnO", "film": "KI", "fit": 1}, "method": "One abrupt interface between two stoichiometric slabs in vacuum, at 0 K, with the film strained to the substrate. Indices are on the axes of each space group's standard setting. Each crystal was relaxed beforehand in r²SCAN+rVV10 in VASP. The learned potential PET-MAD ranked its faces and endings, and with D3 chose the arrangement, and but for magnetic metals and some other magnets set the film's thinning and inner displacements and each slab's far face, which DFT holds as they are. r²SCAN+rVV10 in our DFT code (PAW, 480 eV, dipole correction) relaxed up to 6 Å on each side of the interface, and the same atoms of each slab alone, for up to three pairs of endings. The values are those of the pair with the highest work of separation less the cost of its two cuts, which is the potential's less what the bare slabs gain in DFT. Band edges are those of the unstrained bulk crystals in HSE06, plus any spin–orbit shift from r²SCAN in VASP, lined up by the atoms' potentials in each slab's middle, and followed to the interface along any field there.", "check_against_measurements": {"summary": "The valence offsets were compared with published measurements on 103 pairs, whatever face was measured, and the conduction offsets on 40, many of them derived from measured gaps. They were 0.91 and 0.93 eV off (root mean square). Half of the valence offsets were within 0.38 eV, but 19 missed by over 1 eV, and the worst by 3.9 eV. Sorted afterwards, those with a face that is said to be made neutral by a partly filled plane, or with a warning of a field, did no better than predicting no change, and those with a gap of over 6 eV were about 1.2 eV off. The work and the dipole are unchecked. About a fifth of the library was added after this comparison: most of its magnets, ordered alloys and semimetals, every crystal of over 24 atoms, and those with Pr, Nd or a noble gas.", "properties": {"valence offset": {"bar": "missed, with a mean error in a change of 0.92 eV, against a bar of 0.35 and 1.76 for predicting no change", "least_change_taken_as_resolved": "0.95 eV"}, "conduction offset": {"bar": "missed, with a mean error in a change of 0.70 eV, against a bar of 0.35 and 1.42 for predicting no change", "least_change_taken_as_resolved": "0.95 eV"}}}, "known_limit": "Our DFT code often warns that a k-mesh, which is shifted off Γ, lacks the crystal's symmetry. For 107 bulk crystals with that warning, the HSE06 gaps were within 0.1 eV of VASP's. Its effect on the slabs is untested.", "warnings": ["Nothing tests how far the two crystals would react in time, or whether this interface could be grown. Other faces, endings or oxygen contents can give very different values."], "caution": "Some of these results are doubtful; see the notes after them.", "substrate": {"formula": "SnO", "space_group": "P4/nmm", "lattice_lengths_A": [3.797, 3.797, 4.771], "face": "(001)", "cells_in_the_ending": 1, "outer_planes_before_relaxing": "Sn, O₂ at 1.2 Å, Sn at 2.3 Å", "on_the_relaxed_bare_face": "each element's outermost atom lies at a depth of 0.0 Å for Sn and 1.2 Å for O", "hse06_gap_eV": 0.24, "r2scan_rvv10_gap_without_spin_orbit_coupling_eV": -0.01, "spin_orbit_coupling_included": true, "bare_ionisation_energy_eV": 4.38, "bare_electron_affinity_eV": 4.14}, "film": {"formula": "KI", "space_group": "Fm-3m", "lattice_lengths_A": [7.013, 7.013, 7.013], "face": "(100)", "cells_in_the_ending": 1, "outer_planes_before_relaxing": "KI, KI at 3.5 Å", "on_the_relaxed_bare_face": "each element's outermost atom lies at a depth of 0.0 Å for I and 0.1 Å for K", "note": "The lattice lengths are the unstrained crystal's, and the bare levels the strained film's.", "hse06_gap_eV": 4.71, "r2scan_rvv10_gap_without_spin_orbit_coupling_eV": 4.57, "spin_orbit_coupling_included": true, "bare_ionisation_energy_eV": 5.88, "bare_electron_affinity_eV": 1.17}, "fit": "5 cells of KI(100) on 8 of SnO(001), with [031] along [110], in 115.4 Å² and 220 atoms; the film is strained by −3.1% and −3.1% in the plane and +0.5% along its normal", "values": {"valence_offset_eV": -1.65, "conduction_offset_eV": 2.82, "work_of_separation_J_per_m2": 0.18, "shortest_distance_across_A": 3.85, "interface_dipole_eV": -0.15, "alignment": "straddling (type I), with the lower conduction edge in SnO and the higher valence edge in SnO"}, "standard_errors": {}, "definitions": {"valence_offset_eV": "The film's valence edge less the substrate's.", "conduction_offset_eV": "The film's conduction edge less the substrate's.", "work_of_separation_J_per_m2": "The energy to part the interface into two relaxed slabs, with the film still strained.", "shortest_distance_across_A": "The shortest distance between an atom of the substrate and one of the film.", "interface_dipole_eV": "How far joining raises the film's levels against the substrate's, from where a common vacuum level puts them."}, "search": ["the learned potential PET-MAD, with D3's dispersion, relaxed 32 placings, and has a work of separation of 0.23 J/m² for this one", "SnO ends, before relaxing and in one cell of its face, in Sn, O₂ at 1.2 Å, Sn at 2.3 Å", "KI ends, before relaxing and in one cell of its face, in KI, KI at 3.5 Å"], "other_endings": [], "bonding": "shortest distance across 3.85 Å (K–Sn, the film's atom first); contacts within 1.17 times their covalent radii and 0.7 Å of both atoms' shortest: K–Sn 1.7 per nm² at 3.85–3.94 Å", "structure": {"cell_A": [[7.594, 7.594, 0.0], [-7.594, 7.594, 0.0], [0.0, 0.0, 57.6]], "symbols": "Sn O O Sn Sn O O Sn Sn O O Sn Sn O O Sn Sn O O Sn Sn O O Sn Sn O O Sn Sn O O Sn Sn O O Sn Sn O O Sn Sn O O Sn Sn O O Sn Sn O O Sn Sn O O Sn Sn O O Sn Sn O O Sn Sn O O Sn Sn O O Sn Sn O O Sn Sn O O Sn Sn O O Sn Sn O O Sn Sn O O Sn Sn O O Sn Sn O O Sn Sn O O Sn Sn O O Sn Sn O O Sn Sn O O Sn Sn O O Sn Sn O O Sn Sn O O Sn Sn O O Sn Sn O O Sn Sn O O Sn Sn O O Sn Sn O O Sn Sn O O Sn Sn O O Sn Sn O O Sn K I K I K I K I K I K I K I K I K I K I K I K I K I K I K I K I K I K I K I K I K I K I K I K I K I K I K I K I K I K I", "substrate_atoms": 160, "positions_from_the_learned_potential_A": [[-3.8, 5.7, 7.29], [3.79, 11.4, 8.45], [-1.9, 5.7, 8.45], [-1.9, 3.8, 9.61], [-3.8, 5.7, 12.2], [-3.8, 3.8, 13.35], [-1.9, 5.7, 13.35], [-1.9, 3.8, 14.5], [-3.8, 5.7, 16.97], [-3.8, 3.8, 18.12], [-1.9, 5.7, 18.12], [-1.9, 3.8, 19.27], [-3.8, 5.7, 21.74], [-3.8, 3.8, 22.89], [-1.9, 5.7, 22.89], [-1.9, 3.8, 24.04], [-3.81, 5.77, 26.62], [-3.73, 3.87, 27.71], [-1.91, 5.84, 27.78], [-1.93, 3.9, 28.98], [-3.8, 9.5, 7.29], [-3.8, 7.6, 8.45], [-1.9, 9.5, 8.45], [-1.9, 7.6, 9.61], [-3.8, 9.49, 12.2], [-3.8, 7.59, 13.35], [-1.9, 9.49, 13.35], [-1.9, 7.59, 14.5], [-3.8, 9.49, 16.97], [-3.8, 7.59, 18.12], [-1.9, 9.49, 18.12], [-1.9, 7.59, 19.27], [-3.8, 9.49, 21.74], [-3.8, 7.59, 22.89], [-1.9, 9.49, 22.89], [-1.9, 7.59, 24.04], [-3.87, 9.49, 26.71], [-3.91, 7.64, 27.87], [-1.91, 9.45, 27.73], [-1.93, 7.65, 28.99], [-0.0, 1.9, 7.29], [7.59, 7.6, 8.45], [1.89, 1.9, 8.45], [-5.7, 7.6, 9.61], [0.0, 1.9, 12.2], [0.0, 0.0, 13.35], [1.9, 1.9, 13.35], [-5.7, 7.59, 14.5], [0.0, 1.9, 16.97], [0.0, 0.0, 18.12], [1.9, 1.9, 18.12], [-5.7, 7.59, 19.27], [0.0, 1.9, 21.74], [0.0, 0.0, 22.89], [1.9, 1.9, 22.89], [-5.7, 7.59, 24.04], [-0.05, 1.93, 26.7], [7.52, 7.54, 27.71], [1.76, 1.91, 27.89], [-5.8, 7.54, 28.96], [-0.0, 5.7, 7.29], [-0.01, 3.8, 8.45], [1.89, 5.7, 8.45], [1.89, 3.8, 9.61], [-0.0, 5.7, 12.2], [0.0, 3.8, 13.35], [1.9, 5.7, 13.35], [1.9, 3.8, 14.5], [-0.0, 5.7, 16.97], [0.0, 3.8, 18.12], [1.9, 5.7, 18.12], [1.9, 3.8, 19.27], [-0.0, 5.7, 21.74], [0.0, 3.8, 22.89], [1.9, 5.7, 22.89], [1.9, 3.8, 24.04], [0.03, 5.77, 26.72], [-0.04, 3.9, 27.85], [1.94, 5.71, 27.92], [1.84, 3.79, 29.05], [-0.0, 9.5, 7.29], [-0.01, 7.6, 8.45], [1.89, 9.5, 8.45], [1.89, 7.6, 9.61], [0.0, 9.49, 12.2], [0.0, 7.59, 13.35], [1.9, 9.49, 13.35], [1.9, 7.59, 14.5], [0.0, 9.49, 16.97], [0.0, 7.59, 18.12], [1.9, 9.49, 18.12], [1.9, 7.59, 19.27], [0.0, 9.49, 21.74], [0.0, 7.59, 22.89], [1.9, 9.49, 22.89], [1.9, 7.59, 24.04], [0.06, 9.44, 26.67], [0.08, 7.64, 27.96], [2.04, 9.47, 27.78], [2.0, 7.63, 29.01], [-0.0, 13.29, 7.29], [-0.01, 11.4, 8.45], [1.89, 13.29, 8.45], [1.89, 11.4, 9.61], [-0.0, 13.29, 12.2], [-0.0, 11.39, 13.35], [1.9, 13.29, 13.35], [1.9, 11.39, 14.5], [-0.0, 13.29, 16.97], [-0.0, 11.39, 18.12], [1.9, 13.29, 18.12], [1.9, 11.39, 19.27], [-0.0, 13.29, 21.74], [-0.0, 11.39, 22.89], [1.9, 13.29, 22.89], [1.9, 11.39, 24.04], [-0.03, 13.21, 26.64], [0.06, 11.29, 27.83], [1.86, 13.27, 27.74], [1.98, 11.39, 28.93], [3.79, 5.7, 7.29], [3.79, 3.8, 8.45], [5.69, 5.7, 8.45], [-1.9, 11.4, 9.61], [3.8, 5.7, 12.2], [3.8, 3.8, 13.35], [5.7, 5.7, 13.35], [-1.9, 11.39, 14.5], [3.8, 5.7, 16.97], [3.8, 3.8, 18.12], [5.7, 5.7, 18.12], [-1.9, 11.39, 19.27], [3.8, 5.7, 21.74], [3.8, 3.8, 22.89], [5.7, 5.7, 22.89], [-1.9, 11.39, 24.04], [3.82, 5.62, 26.75], [-3.85, 11.31, 27.96], [-1.88, 13.14, 27.89], [-1.85, 11.27, 29.0], [3.79, 9.5, 7.29], [3.79, 7.6, 8.45], [5.69, 9.5, 8.45], [5.69, 7.6, 9.61], [3.8, 9.49, 12.2], [3.8, 7.59, 13.35], [-1.9, 1.9, 13.35], [5.7, 7.59, 14.5], [3.8, 9.49, 16.97], [3.8, 7.59, 18.12], [-1.9, 1.9, 18.12], [5.7, 7.59, 19.27], [3.8, 9.49, 21.74], [3.8, 7.59, 22.89], [-1.9, 1.9, 22.89], [5.7, 7.59, 24.04], [3.9, 9.49, 26.67], [3.92, 7.55, 27.82], [-1.87, 1.94, 27.96], [5.75, 7.54, 29.0], [1.37, 11.26, 50.25], [-0.15, 14.31, 50.31], [-0.14, 14.3, 46.78], [1.38, 11.27, 46.75], [1.37, 11.26, 43.26], [-0.15, 14.29, 43.26], [-0.15, 14.29, 39.73], [1.37, 11.26, 39.73], [1.36, 11.27, 36.27], [-0.15, 14.31, 36.18], [-0.13, 14.33, 32.54], [1.32, 11.28, 32.88], [-1.67, 2.15, 50.25], [-3.19, 5.19, 50.31], [-3.18, 5.19, 46.78], [-1.66, 2.15, 46.75], [-1.67, 2.14, 43.26], [-3.19, 5.18, 43.26], [-3.19, 5.18, 39.73], [-1.67, 2.14, 39.73], [-1.67, 2.14, 36.23], [-3.19, 5.18, 36.18], [-3.2, 5.15, 32.53], [-1.67, 2.14, 32.78], [-0.15, 6.71, 50.25], [-1.67, 9.75, 50.31], [-1.66, 9.75, 46.78], [-0.14, 6.71, 46.75], [-0.15, 6.7, 43.26], [-1.67, 9.74, 43.26], [-1.67, 9.74, 39.73], [-0.15, 6.7, 39.73], [-0.16, 6.7, 36.18], [-1.67, 9.74, 36.2], [-1.67, 9.74, 32.59], [-0.14, 6.66, 32.68], [4.41, 5.19, 50.25], [2.89, 8.23, 50.31], [2.89, 8.23, 46.78], [4.41, 5.19, 46.75], [4.4, 5.18, 43.26], [2.88, 8.22, 43.26], [2.88, 8.22, 39.73], [4.4, 5.18, 39.73], [4.42, 5.19, 36.16], [2.88, 8.22, 36.24], [2.86, 8.24, 32.73], [4.38, 5.23, 32.65], [-4.7, 8.23, 50.25], [1.37, 3.67, 50.31], [1.37, 3.67, 46.78], [-4.7, 8.23, 46.75], [-4.71, 8.22, 43.26], [1.37, 3.66, 43.26], [1.37, 3.66, 39.73], [-4.71, 8.22, 39.73], [-4.7, 8.21, 36.23], [1.38, 3.67, 36.27], [1.38, 3.65, 32.81], [-4.66, 8.24, 32.78]], "relaxed_positions_A": [[-3.8, 5.7, 7.29], [3.79, 11.4, 8.45], [-1.9, 5.7, 8.45], [-1.9, 3.8, 9.61], [-3.8, 5.7, 12.2], [-3.8, 3.8, 13.35], [-1.9, 5.7, 13.35], [-1.9, 3.8, 14.5], [-3.8, 5.7, 16.97], [-3.8, 3.8, 18.12], [-1.9, 5.7, 18.12], [-1.9, 3.8, 19.27], [-3.8, 5.7, 21.74], [-3.8, 3.8, 22.89], [-1.9, 5.7, 22.89], [-1.9, 3.8, 24.04], [-3.8, 5.76, 26.52], [-3.74, 3.86, 27.62], [-1.91, 5.83, 27.69], [-1.93, 3.9, 28.89], [-3.8, 9.5, 7.29], [-3.8, 7.6, 8.45], [-1.9, 9.5, 8.45], [-1.9, 7.6, 9.61], [-3.8, 9.49, 12.2], [-3.8, 7.59, 13.35], [-1.9, 9.49, 13.35], [-1.9, 7.59, 14.5], [-3.8, 9.49, 16.97], [-3.8, 7.59, 18.12], [-1.9, 9.49, 18.12], [-1.9, 7.59, 19.27], [-3.8, 9.49, 21.74], [-3.8, 7.59, 22.89], [-1.9, 9.49, 22.89], [-1.9, 7.59, 24.04], [-3.87, 9.49, 26.6], [-3.9, 7.63, 27.76], [-1.91, 9.45, 27.63], [-1.93, 7.64, 28.89], [-0.0, 1.9, 7.29], [7.59, 7.6, 8.45], [1.89, 1.9, 8.45], [-5.7, 7.6, 9.61], [0.0, 1.9, 12.2], [0.0, 0.0, 13.35], [1.9, 1.9, 13.35], [-5.7, 7.59, 14.5], [0.0, 1.9, 16.97], [0.0, 0.0, 18.12], [1.9, 1.9, 18.12], [-5.7, 7.59, 19.27], [0.0, 1.9, 21.74], [0.0, 0.0, 22.89], [1.9, 1.9, 22.89], [-5.7, 7.59, 24.04], [-0.06, 1.94, 26.6], [7.52, 7.55, 27.62], [1.78, 1.91, 27.78], [-5.8, 7.55, 28.85], [-0.0, 5.7, 7.29], [-0.01, 3.8, 8.45], [1.89, 5.7, 8.45], [1.89, 3.8, 9.61], [0.0, 5.7, 12.2], [0.0, 3.8, 13.35], [1.9, 5.7, 13.35], [1.9, 3.8, 14.5], [0.0, 5.7, 16.97], [0.0, 3.8, 18.12], [1.9, 5.7, 18.12], [1.9, 3.8, 19.27], [0.0, 5.7, 21.74], [0.0, 3.8, 22.89], [1.9, 5.7, 22.89], [1.9, 3.8, 24.04], [0.04, 5.77, 26.63], [-0.04, 3.89, 27.76], [1.94, 5.71, 27.83], [1.85, 3.79, 28.95], [-0.0, 9.5, 7.29], [-0.01, 7.6, 8.45], [1.89, 9.5, 8.45], [1.89, 7.6, 9.61], [0.0, 9.49, 12.2], [0.0, 7.59, 13.35], [1.9, 9.49, 13.35], [1.9, 7.59, 14.5], [0.0, 9.49, 16.97], [0.0, 7.59, 18.12], [1.9, 9.49, 18.12], [1.9, 7.59, 19.27], [0.0, 9.49, 21.74], [0.0, 7.59, 22.89], [1.9, 9.49, 22.89], [1.9, 7.59, 24.04], [0.06, 9.45, 26.57], [0.08, 7.64, 27.85], [2.03, 9.47, 27.69], [2.0, 7.63, 28.92], [-0.0, 13.29, 7.29], [-0.01, 11.4, 8.45], [1.89, 13.29, 8.45], [1.89, 11.4, 9.61], [0.0, 13.29, 12.2], [0.0, 11.39, 13.35], [1.9, 13.29, 13.35], [1.9, 11.39, 14.5], [0.0, 13.29, 16.97], [0.0, 11.39, 18.12], [1.9, 13.29, 18.12], [1.9, 11.39, 19.27], [0.0, 13.29, 21.74], [0.0, 11.39, 22.89], [1.9, 13.29, 22.89], [1.9, 11.39, 24.04], [-0.03, 13.22, 26.54], [0.05, 11.3, 27.72], [1.87, 13.27, 27.64], [1.97, 11.4, 28.82], [3.79, 5.7, 7.29], [3.79, 3.8, 8.45], [5.69, 5.7, 8.45], [-1.9, 11.4, 9.61], [3.8, 5.7, 12.2], [3.8, 3.8, 13.35], [5.7, 5.7, 13.35], [-1.9, 11.39, 14.5], [3.8, 5.7, 16.97], [3.8, 3.8, 18.12], [5.7, 5.7, 18.12], [-1.9, 11.39, 19.27], [3.8, 5.7, 21.74], [3.8, 3.8, 22.89], [5.7, 5.7, 22.89], [-1.9, 11.39, 24.04], [3.82, 5.63, 26.64], [-3.84, 11.32, 27.84], [-1.88, 13.15, 27.78], [-1.86, 11.28, 28.9], [3.79, 9.5, 7.29], [3.79, 7.6, 8.45], [5.69, 9.5, 8.45], [5.69, 7.6, 9.61], [3.8, 9.49, 12.2], [3.8, 7.59, 13.35], [-1.9, 1.9, 13.35], [5.7, 7.59, 14.5], [3.8, 9.49, 16.97], [3.8, 7.59, 18.12], [-1.9, 1.9, 18.12], [5.7, 7.59, 19.27], [3.8, 9.49, 21.74], [3.8, 7.59, 22.89], [-1.9, 1.9, 22.89], [5.7, 7.59, 24.04], [3.89, 9.48, 26.57], [3.9, 7.55, 27.72], [-1.88, 1.94, 27.85], [5.74, 7.55, 28.9], [1.37, 11.27, 50.25], [-0.15, 14.31, 50.31], [-0.15, 14.31, 46.78], [1.37, 11.27, 46.75], [1.36, 11.26, 43.26], [-0.15, 14.3, 43.26], [-0.15, 14.3, 39.73], [1.36, 11.26, 39.73], [1.36, 11.26, 36.27], [-0.15, 14.31, 36.19], [-0.14, 14.32, 32.65], [1.33, 11.27, 32.82], [-1.67, 2.15, 50.25], [-3.19, 5.2, 50.31], [-3.18, 5.19, 46.78], [-1.66, 2.16, 46.75], [-1.67, 2.15, 43.26], [-3.19, 5.18, 43.26], [-3.19, 5.18, 39.73], [-1.67, 2.15, 39.73], [-1.67, 2.14, 36.21], [-3.19, 5.18, 36.2], [-3.2, 5.16, 32.68], [-1.67, 2.13, 32.68], [-0.15, 6.71, 50.25], [-1.67, 9.75, 50.31], [-1.66, 9.75, 46.78], [-0.14, 6.71, 46.75], [-0.15, 6.7, 43.26], [-1.67, 9.74, 43.26], [-1.67, 9.74, 39.73], [-0.15, 6.7, 39.73], [-0.16, 6.71, 36.17], [-1.68, 9.74, 36.2], [-1.67, 9.75, 32.65], [-0.15, 6.66, 32.6], [4.41, 5.19, 50.25], [2.89, 8.23, 50.31], [2.89, 8.23, 46.78], [4.41, 5.2, 46.75], [4.4, 5.18, 43.26], [2.88, 8.22, 43.26], [2.88, 8.22, 39.73], [4.4, 5.18, 39.73], [4.41, 5.19, 36.15], [2.88, 8.22, 36.22], [2.86, 8.24, 32.72], [4.38, 5.22, 32.56], [-4.7, 8.23, 50.25], [1.37, 3.68, 50.31], [1.37, 3.67, 46.78], [-4.7, 8.23, 46.75], [-4.71, 8.22, 43.26], [1.36, 3.67, 43.26], [1.36, 3.67, 39.73], [-4.71, 8.22, 39.73], [-4.71, 8.22, 36.22], [1.37, 3.67, 36.24], [1.37, 3.65, 32.77], [-4.67, 8.24, 32.72]], "largest_force_eV_per_A": 0.032}, "notes_on_the_results": {"warnings": ["r²SCAN all but closes SnO's gap, so its edges are less sure."]}, "run_times": ["structure search with the learned potential PET-MAD and D3 (220 atoms): 763 s on 16 vCPUs (AMD EPYC).", "r²SCAN+rVV10 potentials and edges of a bulk crystal in our DFT code, 2 runs (2 to 4 atoms): 4 to 7 s each on 16 vCPUs (AMD EPYC, Intel Xeon).", "HSE06 band edges of a bulk crystal in our DFT code, 2 runs (2 to 4 atoms): 7 to 8 s each on 16 vCPUs (AMD EPYC).", "r²SCAN+rVV10 relaxation of a slab in our DFT code, 3 runs (60 to 220 atoms): 42 to 755 s each on 16 vCPUs (AMD EPYC, Intel Xeon).", "r²SCAN+rVV10 single point of a slab in our DFT code, 3 runs (60 to 220 atoms): 38 to 504 s each on 16 vCPUs (AMD EPYC, Intel Xeon)."]}